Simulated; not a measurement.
{"series": "On fluorides and fluorinated surfaces, a metal atom takes 2 CO", "what_changes": "the surface", "about": "These values are gathered from the members' own records, and the series may have further members that aren't given here. A pair of members is compared in the methods that have both. The methods disagree on it if two put it in opposite orders, each by more than any stated margin, and it's otherwise too close to tell if one is within that margin. Signs are counted likewise. A percentage is null where the mean size is within the margin. Agreement between methods doesn't show that they're right.", "quantities": [{"quantity": "the energy to take up the last ligand, in eV", "methods_and_checks": ["A model of a step in thermal atomic layer etching. Materials and reagents are varied systematically, so this pair needn't be a known or workable etch. Each value is the energy of its equation's right side less the left, so a large positive one is a very unfavourable step. What isn't in square brackets is a gas. Each gas is the one written molecule, though some would condense or form dimers, as those of Al and Ga do strongly. Plane-wave PAW DFT, with no zero-point terms. Learned potentials proposed the structures, r²SCAN+rVV10 converged them, and any other method is a single point on those. RPBE has no dispersion term, so can put a state that dispersion binds, as it does a large adsorbed molecule, far too high. This sort of step hasn't been checked against measurements on surfaces. With two or more ligands on the atom, one search alone can miss a far lower form. "], "members": [{"member": "BaF₂(111)", "note": "[Ba with 1 CO] + CO → [Ba with 2 CO].", "r²SCAN+rVV10": -0.18, "HSE06-D3(BJ)": -0.13, "rev-vdW-DF2": -0.1, "RPBE": 0.25, "ωB97M-V": -0.15}, {"member": "CaF₂(111)", "note": "[Ca with 1 CO] + CO → [Ca with 2 CO]. With 2 CO, a CO is bound side-on, by its O too. In r²SCAN+rVV10 the last CO's uptake costs energy. Only forms that hold it on this Ca atom were counted, so that state may be a forced one, whose energy includes the cost of opening the site, or a lower form was missed. The bonds that tie the atom to the surface fall from 7 to 4. By a learned potential, the surface with 2 CO on its Ca atom is metastable by about 3.0 eV.", "r²SCAN+rVV10": 2.69, "HSE06-D3(BJ)": 2.78, "rev-vdW-DF2": 2.59, "RPBE": 2.86, "ωB97M-V": 2.91}, {"member": "CdF₂(111)", "note": "[Cd with 1 CO] + CO → [Cd with 2 CO]. In r²SCAN+rVV10 the last CO's uptake costs energy. Only forms that hold it on this Cd atom were counted, so that state may be a forced one, whose energy includes the cost of opening the site, or a lower form was missed. The bonds that tie the atom to the surface fall from 7 to 4. By a learned potential, the surface with 2 CO on its Cd atom is metastable by about 3.0 eV.", "r²SCAN+rVV10": 1.86, "HSE06-D3(BJ)": 1.85, "rev-vdW-DF2": 1.71, "RPBE": 2.0, "ωB97M-V": 2.04}, {"member": "GaF₃(01-12) at its fivefold site", "note": "[Ga with 1 CO] + CO → [Ga with 2 CO]. In r²SCAN+rVV10 the last CO's uptake costs energy. Only forms that hold it on this Ga atom were counted, so that state may be a forced one, whose energy includes the cost of opening the site, or a lower form was missed. The bonds that tie the atom to the surface fall from 5 to 4. By a learned potential, the surface with 2 CO on its Ga atom is metastable by about 1.9 eV.", "HSE06-D3(BJ)": 1.29, "rev-vdW-DF2": 1.08, "ωB97M-V": 1.22}, {"member": "HfF₄(100)", "note": "[Hf with 1 CO] + CO → [Hf with 2 CO].", "r²SCAN+rVV10": -0.39, "HSE06-D3(BJ)": -0.24, "rev-vdW-DF2": -0.24, "ωB97M-V": -0.32}, {"member": "HfF₄(100) with one added HfF₄ unit", "note": "[Hf with 1 CO] + CO → [Hf with 2 CO]. It starts from a rebuilt surface, 0.09 eV below the prepared one in r²SCAN+rVV10, in which the Hf atom has 6 F as neighbours. HSE06-D3(BJ), rev-vdW-DF2 and above all RPBE put the prepared surface below the rebuilt one, which shifts their values wherever only one side is rebuilt. With 2 CO, 1 of the surface's own F has gone to a new site, and that state's energy includes this, on which the methods can differ much.", "r²SCAN+rVV10": -0.5, "HSE06-D3(BJ)": -0.31, "rev-vdW-DF2": -0.28, "RPBE": 0.43, "ωB97M-V": -0.39}, {"member": "InF₃(01-12)", "note": "[In with 1 CO] + CO → [In with 2 CO]. With 2 CO, 1 CO lies under the surface, and no way there was calculated. So that state's energy isn't that of binding on top. In r²SCAN+rVV10 the last CO's uptake costs energy. Only forms that hold it on this In atom were counted, so that state may be a forced one, whose energy includes the cost of opening the site, or a lower form was missed. The bonds that tie the atom to the surface fall from 6 to 5. By a learned potential, the surface with 2 CO on its In atom is metastable by about 1.1 eV.", "r²SCAN+rVV10": 0.83, "HSE06-D3(BJ)": 1.13, "rev-vdW-DF2": 0.95, "RPBE": 1.92, "ωB97M-V": 1.05}, {"member": "LaF₃(0001)", "note": "[La with 1 CO] + CO → [La with 2 CO]. With 2 CO, 1 CO lies under the surface, and no way there was calculated. So that state's energy isn't that of binding on top. With 2 CO, a CO is bound side-on, by its O too. In r²SCAN+rVV10 the last CO's uptake costs energy. Only forms that hold it on this La atom were counted, so that state may be a forced one, whose energy includes the cost of opening the site, or a lower form was missed. The bonds that tie the atom to the surface fall from 9 to 7. By a learned potential, the surface with 2 CO on its La atom is metastable by about 2.8 eV.", "r²SCAN+rVV10": 2.35, "HSE06-D3(BJ)": 2.64, "rev-vdW-DF2": 2.39, "RPBE": 3.31, "ωB97M-V": 2.58}, {"member": "LiF(100)", "note": "[Li with 1 CO] + CO → [Li with 2 CO]. With 2 CO, the Li atom has moved 3.7 Å from its site, and is already partly removed. In r²SCAN+rVV10 the last CO's uptake costs energy. Only forms that hold it on this Li atom were counted, so that state may be a forced one, whose energy includes the cost of opening the site, or a lower form was missed. The bonds that tie the atom to the surface fall from 5 to 2. By a learned potential, the surface with 2 CO on its Li atom is metastable by about 1.9 eV.", "r²SCAN+rVV10": 1.57, "HSE06-D3(BJ)": 1.56, "rev-vdW-DF2": 1.5, "RPBE": 1.58, "ωB97M-V": 1.63}, {"member": "MgF₂(110)", "note": "[Mg with 1 CO] + CO → [Mg with 2 CO]. In r²SCAN+rVV10 the last CO's uptake costs energy. Only forms that hold it on this Mg atom were counted, so that state may be a forced one, whose energy includes the cost of opening the site, or a lower form was missed. The bonds that tie the atom to the surface fall from 5 to 4. By a learned potential, the surface with 2 CO on its Mg atom is metastable by about 2.1 eV.", "r²SCAN+rVV10": 1.62, "HSE06-D3(BJ)": 1.67, "rev-vdW-DF2": 1.56, "ωB97M-V": 1.65}, {"member": "ScF₃(100) at its fivefold site", "note": "[Sc with 1 CO] + CO → [Sc with 2 CO]. With 2 CO, 1 CO lies under the surface, and no way there was calculated. So that state's energy isn't that of binding on top. In r²SCAN+rVV10 the last CO's uptake costs energy. Only forms that hold it on this Sc atom were counted, so that state may be a forced one, whose energy includes the cost of opening the site, or a lower form was missed. By a learned potential, the surface with 2 CO on its Sc atom is metastable by about 1.2 eV. Its own record lists a doubt.", "r²SCAN+rVV10": 0.38, "HSE06-D3(BJ)": 0.63, "rev-vdW-DF2": 0.59, "RPBE": 1.45, "ωB97M-V": 0.49}, {"member": "ScF₃(100) at its sixfold site", "note": "No reliable value was found."}, {"member": "SnF₄(001)", "note": "One of its states wasn't found as a sound minimum, though it may have one."}, {"member": "SrF₂(111)", "note": "[Sr with 1 CO] + CO → [Sr with 2 CO]. In r²SCAN+rVV10 the last CO's uptake costs energy. Only forms that hold it on this Sr atom were counted, so that state may be a forced one, whose energy includes the cost of opening the site, or a lower form was missed. By a learned potential, the surface with 2 CO on its Sr atom is metastable by about 2.0 eV.", "r²SCAN+rVV10": 1.67, "HSE06-D3(BJ)": 1.66, "rev-vdW-DF2": 1.62, "RPBE": 1.62}, {"member": "YF₃(010)", "note": "One of its states wasn't found as a sound minimum, though it may have one."}, {"member": "ZnF₂(110)", "note": "[Zn with 1 CO] + CO → [Zn with 2 CO]. In r²SCAN+rVV10 the last CO's uptake costs energy. Only forms that hold it on this Zn atom were counted, so that state may be a forced one, whose energy includes the cost of opening the site, or a lower form was missed. The bonds that tie the atom to the surface fall from 5 to 4. By a learned potential, the surface with 2 CO on its Zn atom is metastable by about 1.4 eV.", "r²SCAN+rVV10": 0.9, "rev-vdW-DF2": 0.75, "RPBE": 0.84}, {"member": "amorphous AlF₃", "note": "No reliable value was found."}, {"member": "amorphous AlOF", "note": "[Al with 1 CO] + CO → [Al with 2 CO]. It starts from a rebuilt surface, 0.21 eV below the prepared one in r²SCAN+rVV10, in which the Al atom has 4 F and 2 O as neighbours. An O and an F have also traded sites about 5 Å from that atom, which gives 0.05 eV of that gain. With 1 CO, 1 of the surface's own F has gone to a new site, and that state's energy includes this, on which the methods can differ much. With 2 CO, 1 of the surface's own O has changed site. That state's energy includes this, on which the methods can differ much. In r²SCAN+rVV10 the last CO's uptake costs energy. Only forms that hold it on this Al atom were counted, so that state may be a forced one, whose energy includes the cost of opening the site, or a lower form was missed. The bonds that tie the atom to the surface fall from 5 to 4. By a learned potential, the surface with 2 CO on its Al atom is metastable by about 1.1 eV. Its own record lists a doubt.", "r²SCAN+rVV10": 0.59, "HSE06-D3(BJ)": 0.71, "rev-vdW-DF2": 0.62, "RPBE": 0.96, "ωB97M-V": 0.88}, {"member": "amorphous Al₂O₃ with 7.2 F per nm²", "note": "[Al with 1 CO] + CO → [Al with 2 CO]. With 1 CO, 1 of the surface's own F has gone to a new site, and that state's energy includes this, on which the methods can differ much. With 2 CO, 1 of the surface's own O has changed site. That state's energy includes this, on which the methods can differ much. With 2 CO, the Al atom has moved 4.5 Å from its site. In r²SCAN+rVV10 the last CO's uptake costs energy. Only forms that hold it on this Al atom were counted, so that state may be a forced one, whose energy includes the cost of opening the site, or a lower form was missed. The bonds that tie the atom to the surface fall from 5 to 4. By a learned potential, the surface with 2 CO on its Al atom is metastable by about 0.9 eV. The whole face can rebuild to a lower form. Its own record lists a doubt.", "r²SCAN+rVV10": 0.35, "HSE06-D3(BJ)": 0.52, "RPBE": 1.17, "ωB97M-V": 0.59}, {"member": "amorphous HfF₄", "note": "[Hf with 1 CO] + CO → [Hf with 2 CO]. By a learned potential, the surface with 2 CO on its Hf atom is metastable by about 0.3 eV. Its own record lists a doubt.", "r²SCAN+rVV10": -0.14, "HSE06-D3(BJ)": 0.02, "rev-vdW-DF2": 0.01, "RPBE": 0.61, "ωB97M-V": -0.05}, {"member": "amorphous HfOF₂", "note": "[Hf with 1 CO] + CO → [Hf with 2 CO]. It starts from a rebuilt surface, 0.24 eV below the prepared one in r²SCAN+rVV10, in which the Hf atom has moved 2.1 Å and has 6 F and 1 O as neighbours. With 2 CO, 1 of the surface's own F has gone to a new site, and that state's energy includes this, on which the methods can differ much. By a learned potential, the surface with 2 CO on its Hf atom is metastable by about 0.3 eV. Its own record lists a doubt.", "r²SCAN+rVV10": -0.33, "RPBE": -0.27, "ωB97M-V": -0.26}, {"member": "amorphous HfO₂ with 6.7 F per nm²", "note": "[Hf with 1 CO] + CO → [Hf with 2 CO]. It starts from a rebuilt surface, 0.21 eV below the prepared one in r²SCAN+rVV10, in which the Hf atom has 5 F and 1 O as neighbours. An O and an F beside that atom have traded sites. With 1 CO, 1 of the surface's own O has changed site. That state's energy includes this, on which the methods can differ much. By a learned potential, the surface with 2 CO on its Hf atom is metastable by about 0.8 eV. The whole face can rebuild to a lower form. Its own record lists a doubt.", "r²SCAN+rVV10": 0.04, "HSE06-D3(BJ)": -0.08, "rev-vdW-DF2": -0.14, "RPBE": -0.71, "ωB97M-V": 0.15}, {"member": "amorphous ZrF₄", "note": "[Zr with 1 CO] + CO → [Zr with 2 CO]. Its own record lists a doubt.", "r²SCAN+rVV10": -0.46, "HSE06-D3(BJ)": -0.55, "rev-vdW-DF2": -0.39, "RPBE": -0.04, "ωB97M-V": -0.41}, {"member": "fluorinated bixbyite In₂O₃(111), with 3.4 F per nm²", "note": "One of its states wasn't found as a sound minimum, though it may have one."}, {"member": "fluorinated bixbyite Y₂O₃(111), with 3.1 F per nm²", "note": "One of its states wasn't found as a sound minimum, though it may have one."}, {"member": "fluorinated monoclinic HfO₂(-111), with 18.3 F per nm²", "note": "[Hf with 1 CO] + CO → [Hf with 2 CO]. It starts from a rebuilt surface, 1.19 eV below the prepared one in r²SCAN+rVV10, in which the Hf atom has already come out onto the surface, 6.3 Å from its site, and has 6 F as neighbours. An O and an F have also traded sites 8 Å from that atom, which gives 0.2 eV of that gain. With 1 CO, 1 of the surface's own O has changed site. That state's energy includes this, on which the methods can differ much. With 2 CO, 1 of the surface's own O has changed site. That state's energy includes this, on which the methods can differ much. By a learned potential, the surface with 1 CO on its Hf atom is metastable by about 0.2 eV. The whole face can rebuild to a lower form. Its own record lists a doubt.", "r²SCAN+rVV10": -0.39, "HSE06-D3(BJ)": -0.34, "rev-vdW-DF2": -0.3, "RPBE": -0.01, "ωB97M-V": -0.33}, {"member": "fluorinated monoclinic ZrO₂(-111), with 18.0 F per nm²", "note": "One of its states wasn't found as a sound minimum, though it may have one."}, {"member": "fluorinated rutile SnO₂(110), with 9.3 F per nm²", "note": "One of its states wasn't found as a sound minimum, though it may have one."}, {"member": "fluorinated wurtzite ZnO(10-10), with 11.9 F per nm²", "note": "[Zn with 1 CO] + CO → [Zn with 2 CO]. With 1 CO, 1 of the surface's own O has changed site. That state's energy includes this, on which the methods can differ much. With 2 CO, 1 of the surface's own O has changed site. That state's energy includes this, on which the methods can differ much. With 2 CO, the Zn atom has moved 4.6 Å from its site, and is already partly removed. By a learned potential, the surface with 2 CO on its Zn atom is metastable by about 0.3 eV. The whole face can rebuild to a lower form.", "r²SCAN+rVV10": -0.45, "HSE06-D3(BJ)": -0.02, "rev-vdW-DF2": -0.01, "RPBE": 1.04, "ωB97M-V": -0.21}, {"member": "fluorinated α-Al₂O₃(0001), with 10.2 F per nm²", "note": "[Al with 1 CO] + CO → [Al with 2 CO]. It starts from a rebuilt surface, 0.97 eV below the prepared one in r²SCAN+rVV10, in which the Al atom has moved 5.5 Å and has 3 F and 3 O as neighbours. With 1 CO, 1 of the surface's own F has gone to a new site, and that state's energy includes this, on which the methods can differ much. With 2 CO, 1 of the surface's own F has gone to a new site, and that state's energy includes this, on which the methods can differ much. By a learned potential, the surface with 2 CO on its Al atom is metastable by about 0.2 eV. Its own record lists a doubt.", "r²SCAN+rVV10": -0.03, "HSE06-D3(BJ)": 0.02, "rev-vdW-DF2": 0.01, "RPBE": 0.39, "ωB97M-V": 0.09}, {"member": "fluorinated α-Al₂O₃(0001), with 15.3 F per nm²", "note": "One of its states wasn't found as a sound minimum, though it may have one."}, {"member": "fluorinated β-Ga₂O₃(010), with 11.6 F per nm²", "note": "[Ga with 1 CO] + CO → [Ga with 2 CO]. By a learned potential, the surface with 2 CO on its Ga atom is metastable by about 1.1 eV. The whole face can rebuild to a lower form.", "r²SCAN+rVV10": 0.18, "HSE06-D3(BJ)": 0.29, "rev-vdW-DF2": 0.32, "RPBE": 0.86, "ωB97M-V": 0.42}, {"member": "α-AlF₃(01-12) at its fivefold site", "note": "[Al with 1 CO] + CO → [Al with 2 CO]. In r²SCAN+rVV10 the last CO's uptake costs energy. Only forms that hold it on this Al atom were counted, so that state may be a forced one, whose energy includes the cost of opening the site, or a lower form was missed. The bonds that tie the atom to the surface fall from 5 to 4. By a learned potential, the surface with 2 CO on its Al atom is metastable by about 2.5 eV.", "r²SCAN+rVV10": 1.69, "HSE06-D3(BJ)": 1.94, "rev-vdW-DF2": 1.74, "RPBE": 2.41, "ωB97M-V": 1.88}, {"member": "α-AlF₃(01-12) at its sixfold site", "note": "[Al with 1 CO] + CO → [Al with 2 CO]. With 1 CO, 1 of the surface's own F has gone to a new site, and that state's energy includes this, on which the methods can differ much. With 2 CO, 3 of the surface's own F have gone to new sites, and that state's energy includes this, on which the methods can differ much. In r²SCAN+rVV10 the last CO's uptake costs energy. Only forms that hold it on this Al atom were counted, so that state may be a forced one, whose energy includes the cost of opening the site, or a lower form was missed. The bonds that tie the atom to the surface fall from 5 to 4. By a learned potential, the surface with 2 CO on its Al atom is metastable by about 3.2 eV.", "r²SCAN+rVV10": 1.78, "HSE06-D3(BJ)": 1.95, "rev-vdW-DF2": 1.76, "RPBE": 2.3, "ωB97M-V": 2.0}, {"member": "α-AlF₃(01-12) with one added AlF₃ unit", "note": "[Al with 1 CO] + CO → [Al with 2 CO]. With 1 CO, the Al atom has moved 2.4 Å from its site. By a learned potential, the surface with 2 CO on its Al atom is metastable by about 1.6 eV.", "r²SCAN+rVV10": -0.18, "HSE06-D3(BJ)": 0.06, "rev-vdW-DF2": -0.05, "RPBE": 0.61, "ωB97M-V": 0.04}, {"member": "α-AlF₃(11-20)", "note": "[Al with 1 CO] + CO → [Al with 2 CO]. By a learned potential, the surface with 2 CO on its Al atom is metastable by about 0.8 eV.", "r²SCAN+rVV10": 0.03, "HSE06-D3(BJ)": 0.2, "rev-vdW-DF2": 0.11, "RPBE": 0.63, "ωB97M-V": 0.18}, {"member": "β-ZrF₄(-111)", "note": "[Zr with 1 CO] + CO → [Zr with 2 CO].", "r²SCAN+rVV10": -0.23, "HSE06-D3(BJ)": -0.15, "rev-vdW-DF2": -0.13, "RPBE": 0.28, "ωB97M-V": -0.17}, {"member": "β-ZrF₄(100)", "note": "[Zr with 1 CO] + CO → [Zr with 2 CO].", "r²SCAN+rVV10": -0.39, "HSE06-D3(BJ)": -0.24, "rev-vdW-DF2": -0.24, "ωB97M-V": -0.31}, {"member": "β-ZrF₄(100) with one added ZrF₄ unit", "note": "[Zr with 1 CO] + CO → [Zr with 2 CO]. It starts from a rebuilt surface, 0.06 eV below the prepared one in r²SCAN+rVV10, in which the Zr atom has 6 F as neighbours. HSE06-D3(BJ), rev-vdW-DF2 and above all RPBE put the prepared surface below the rebuilt one, which shifts their values wherever only one side is rebuilt. With 2 CO, 1 of the surface's own F has gone to a new site, and that state's energy includes this, on which the methods can differ much.", "r²SCAN+rVV10": -0.44, "HSE06-D3(BJ)": -0.3, "rev-vdW-DF2": -0.26, "RPBE": 0.41, "ωB97M-V": -0.37}]}, {"quantity": "the energy for the atom to leave with its ligands, in eV", "methods_and_checks": ["A model of a step in thermal atomic layer etching. Materials and reagents are varied systematically, so this pair needn't be a known or workable etch. Each value is the energy of its equation's right side less the left, so a large positive one is a very unfavourable step. What isn't in square brackets is a gas. Each gas is the one written molecule, though some would condense or form dimers, as those of Al and Ga do strongly. Plane-wave PAW DFT, with no zero-point terms. Learned potentials proposed the structures, r²SCAN+rVV10 converged them, and any other method is a single point on those. RPBE has no dispersion term, so can put a state that dispersion binds, as it does a large adsorbed molecule, far too high. This sort of step hasn't been checked against measurements on surfaces. With two or more ligands on the atom, one search alone can miss a far lower form. "], "members": [{"member": "BaF₂(111)", "note": "[Ba with 2 CO] → [vacancy] + BaF₂(CO)₂.", "r²SCAN+rVV10": 5.84, "HSE06-D3(BJ)": 5.77, "rev-vdW-DF2": 5.31, "RPBE": 3.81, "ωB97M-V": 6.09}, {"member": "CaF₂(111)", "note": "[Ca with 2 CO] → [vacancy] + CaF₂(CO)₂. With 2 CO, a CO is bound side-on, by its O too. In r²SCAN+rVV10 the last CO's uptake costs energy. Only forms that hold it on this Ca atom were counted, so that state may be a forced one, whose energy includes the cost of opening the site, or a lower form was missed. The bonds that tie the atom to the surface fall from 7 to 4. By a learned potential, the surface with 2 CO on its Ca atom is metastable by about 3.0 eV.", "r²SCAN+rVV10": 3.33, "HSE06-D3(BJ)": 3.25, "rev-vdW-DF2": 2.84, "RPBE": 1.4, "ωB97M-V": 3.35}, {"member": "CdF₂(111)", "note": "[Cd with 2 CO] → [vacancy] + CdF₂(CO)₂. In r²SCAN+rVV10 the last CO's uptake costs energy. Only forms that hold it on this Cd atom were counted, so that state may be a forced one, whose energy includes the cost of opening the site, or a lower form was missed. The bonds that tie the atom to the surface fall from 7 to 4. By a learned potential, the surface with 2 CO on its Cd atom is metastable by about 3.0 eV.", "r²SCAN+rVV10": 2.81, "HSE06-D3(BJ)": 2.32, "rev-vdW-DF2": 2.04, "RPBE": 0.3, "ωB97M-V": 2.62}, {"member": "GaF₃(01-12) at its fivefold site", "note": "[Ga with 2 CO] → [vacancy] + GaF₃(CO)₂. In r²SCAN+rVV10 the last CO's uptake costs energy. Only forms that hold it on this Ga atom were counted, so that state may be a forced one, whose energy includes the cost of opening the site, or a lower form was missed. The bonds that tie the atom to the surface fall from 5 to 4. By a learned potential, the surface with 2 CO on its Ga atom is metastable by about 1.9 eV. In r²SCAN+rVV10 the vacancy can heal by 1.1 eV.", "r²SCAN+rVV10": 3.73, "HSE06-D3(BJ)": 2.9, "rev-vdW-DF2": 2.69, "ωB97M-V": 3.35}, {"member": "HfF₄(100)", "note": "[Hf with 2 CO] → [vacancy] + HfF₄(CO)₂.", "r²SCAN+rVV10": 3.94, "HSE06-D3(BJ)": 3.37, "rev-vdW-DF2": 2.84, "RPBE": 0.2, "ωB97M-V": 3.93}, {"member": "HfF₄(100) with one added HfF₄ unit", "note": "[Hf with 2 CO] → [vacancy] + HfF₄(CO)₂. It starts from a rebuilt surface, 0.09 eV below the prepared one in r²SCAN+rVV10, in which the Hf atom has 6 F as neighbours. HSE06-D3(BJ), rev-vdW-DF2 and above all RPBE put the prepared surface below the rebuilt one, which shifts their values wherever only one side is rebuilt. With 2 CO, 1 of the surface's own F has gone to a new site, and that state's energy includes this, on which the methods can differ much.", "r²SCAN+rVV10": 2.52, "HSE06-D3(BJ)": 1.97, "rev-vdW-DF2": 1.62, "ωB97M-V": 2.46}, {"member": "InF₃(01-12)", "note": "[In with 2 CO] → [vacancy] + InF₃(CO)₂. With 2 CO, 1 CO lies under the surface, and no way there was calculated. So that state's energy isn't that of binding on top. In r²SCAN+rVV10 the last CO's uptake costs energy. Only forms that hold it on this In atom were counted, so that state may be a forced one, whose energy includes the cost of opening the site, or a lower form was missed. The bonds that tie the atom to the surface fall from 6 to 5. By a learned potential, the surface with 2 CO on its In atom is metastable by about 1.1 eV.", "r²SCAN+rVV10": 3.33, "HSE06-D3(BJ)": 2.62, "rev-vdW-DF2": 2.32, "RPBE": -0.02, "ωB97M-V": 2.99}, {"member": "LaF₃(0001)", "note": "[La with 2 CO] → [vacancy] + LaF₃(CO)₂. With 2 CO, 1 CO lies under the surface, and no way there was calculated. So that state's energy isn't that of binding on top. With 2 CO, a CO is bound side-on, by its O too. In r²SCAN+rVV10 the last CO's uptake costs energy. Only forms that hold it on this La atom were counted, so that state may be a forced one, whose energy includes the cost of opening the site, or a lower form was missed. The bonds that tie the atom to the surface fall from 9 to 7. By a learned potential, the surface with 2 CO on its La atom is metastable by about 2.8 eV.", "r²SCAN+rVV10": 3.67, "HSE06-D3(BJ)": 2.97, "rev-vdW-DF2": 2.64, "RPBE": -0.62, "ωB97M-V": 3.66}, {"member": "LiF(100)", "note": "[Li with 2 CO] → [vacancy] + LiF(CO)₂. With 2 CO, the Li atom has moved 3.7 Å from its site, and is already partly removed. In r²SCAN+rVV10 the last CO's uptake costs energy. Only forms that hold it on this Li atom were counted, so that state may be a forced one, whose energy includes the cost of opening the site, or a lower form was missed. The bonds that tie the atom to the surface fall from 5 to 2. By a learned potential, the surface with 2 CO on its Li atom is metastable by about 1.9 eV.", "r²SCAN+rVV10": 2.01, "HSE06-D3(BJ)": 2.19, "rev-vdW-DF2": 1.72, "RPBE": 1.04, "ωB97M-V": 2.04}, {"member": "MgF₂(110)", "note": "[Mg with 2 CO] → [vacancy] + MgF₂(CO)₂. In r²SCAN+rVV10 the last CO's uptake costs energy. Only forms that hold it on this Mg atom were counted, so that state may be a forced one, whose energy includes the cost of opening the site, or a lower form was missed. The bonds that tie the atom to the surface fall from 5 to 4. By a learned potential, the surface with 2 CO on its Mg atom is metastable by about 2.1 eV. In r²SCAN+rVV10 the vacancy can heal by 1.0 eV.", "r²SCAN+rVV10": 4.24, "HSE06-D3(BJ)": 3.97, "rev-vdW-DF2": 3.57, "RPBE": 2.21, "ωB97M-V": 4.04}, {"member": "ScF₃(100) at its fivefold site", "note": "[Sc with 2 CO] → [vacancy] + ScF₃(CO)₂. With 2 CO, 1 CO lies under the surface, and no way there was calculated. So that state's energy isn't that of binding on top. In r²SCAN+rVV10 the last CO's uptake costs energy. Only forms that hold it on this Sc atom were counted, so that state may be a forced one, whose energy includes the cost of opening the site, or a lower form was missed. By a learned potential, the surface with 2 CO on its Sc atom is metastable by about 1.2 eV. In r²SCAN+rVV10 the vacancy can heal by 0.5 eV. Its own record lists a doubt.", "r²SCAN+rVV10": 4.22, "HSE06-D3(BJ)": 4.49, "rev-vdW-DF2": 3.76, "RPBE": 2.69, "ωB97M-V": 4.25}, {"member": "ScF₃(100) at its sixfold site", "note": "[Sc with 2 CO] → [vacancy] + ScF₃(CO)₂. With 2 CO, 1 of the surface's own F has gone to a new site, and that state's energy includes this, on which the methods can differ much. By a learned potential, the surface with 2 CO on its Sc atom is metastable by about 1.1 eV. Its own record lists a doubt.", "r²SCAN+rVV10": 3.62, "HSE06-D3(BJ)": 3.54, "rev-vdW-DF2": 2.9, "RPBE": 1.31, "ωB97M-V": 3.58}, {"member": "SnF₄(001)", "note": "One of its states wasn't found as a sound minimum, though it may have one."}, {"member": "SrF₂(111)", "note": "[Sr with 2 CO] → [vacancy] + SrF₂(CO)₂. In r²SCAN+rVV10 the last CO's uptake costs energy. Only forms that hold it on this Sr atom were counted, so that state may be a forced one, whose energy includes the cost of opening the site, or a lower form was missed. By a learned potential, the surface with 2 CO on its Sr atom is metastable by about 2.0 eV.", "r²SCAN+rVV10": 4.65, "HSE06-D3(BJ)": 4.64, "rev-vdW-DF2": 4.17, "RPBE": 3.06, "ωB97M-V": 4.77}, {"member": "YF₃(010)", "note": "One of its states wasn't found as a sound minimum, though it may have one."}, {"member": "ZnF₂(110)", "note": "[Zn with 2 CO] → [vacancy] + ZnF₂(CO)₂. In r²SCAN+rVV10 the last CO's uptake costs energy. Only forms that hold it on this Zn atom were counted, so that state may be a forced one, whose energy includes the cost of opening the site, or a lower form was missed. The bonds that tie the atom to the surface fall from 5 to 4. By a learned potential, the surface with 2 CO on its Zn atom is metastable by about 1.4 eV. In r²SCAN+rVV10 the vacancy can heal by 0.7 eV.", "r²SCAN+rVV10": 3.22, "HSE06-D3(BJ)": 2.78, "rev-vdW-DF2": 2.52, "RPBE": 1.02, "ωB97M-V": 3.05}, {"member": "amorphous AlF₃", "note": "[Al with 2 CO] → [vacancy] + AlF₃(CO)₂. With 2 CO, 1 of the surface's own F has gone to a new site, and that state's energy includes this, on which the methods can differ much. By a learned potential, the surface with 2 CO on its Al atom is metastable by about 1.0 eV. Its own record lists a doubt.", "r²SCAN+rVV10": 3.25, "HSE06-D3(BJ)": 2.78, "rev-vdW-DF2": 2.6, "ωB97M-V": 3.11}, {"member": "amorphous AlOF", "note": "[Al with 2 CO] → [vacancy] + AlF₃(CO)₂. It starts from a rebuilt surface, 0.21 eV below the prepared one in r²SCAN+rVV10, in which the Al atom has 4 F and 2 O as neighbours. An O and an F have also traded sites about 5 Å from that atom, which gives 0.05 eV of that gain. With 2 CO, 1 of the surface's own O has changed site. That state's energy includes this, on which the methods can differ much. In r²SCAN+rVV10 the last CO's uptake costs energy. Only forms that hold it on this Al atom were counted, so that state may be a forced one, whose energy includes the cost of opening the site, or a lower form was missed. The bonds that tie the atom to the surface fall from 5 to 4. Around the vacancy, 1 of the surface's own O has changed site. That state's energy includes this, on which the methods can differ much. By a learned potential, the surface with 2 CO on its Al atom is metastable by about 1.1 eV. In r²SCAN+rVV10 the vacancy can heal by 0.8 eV. Its own record lists a doubt.", "r²SCAN+rVV10": 4.01, "HSE06-D3(BJ)": 3.55, "rev-vdW-DF2": 3.13, "RPBE": 0.79, "ωB97M-V": 3.69}, {"member": "amorphous Al₂O₃ with 7.2 F per nm²", "note": "[Al with 2 CO] → [vacancy] + AlF₃(CO)₂. With 2 CO, 1 of the surface's own O has changed site. That state's energy includes this, on which the methods can differ much. With 2 CO, the Al atom has moved 4.5 Å from its site. In r²SCAN+rVV10 the last CO's uptake costs energy. Only forms that hold it on this Al atom were counted, so that state may be a forced one, whose energy includes the cost of opening the site, or a lower form was missed. The bonds that tie the atom to the surface fall from 5 to 4. By a learned potential, the surface with 2 CO on its Al atom is metastable by about 0.9 eV. The whole face can rebuild to a lower form. Its own record lists a doubt.", "r²SCAN+rVV10": 2.1, "HSE06-D3(BJ)": 1.84, "rev-vdW-DF2": 1.37, "RPBE": -0.52, "ωB97M-V": 1.89}, {"member": "amorphous HfF₄", "note": "[Hf with 2 CO] → [vacancy] + HfF₄(CO)₂. By a learned potential, the surface with 2 CO on its Hf atom is metastable by about 0.3 eV. Its own record lists a doubt.", "r²SCAN+rVV10": 3.04, "HSE06-D3(BJ)": 2.63, "rev-vdW-DF2": 2.14, "RPBE": -0.06, "ωB97M-V": 3.02}, {"member": "amorphous HfOF₂", "note": "[Hf with 2 CO] → [vacancy] + HfF₄(CO)₂. It starts from a rebuilt surface, 0.24 eV below the prepared one in r²SCAN+rVV10, in which the Hf atom has moved 2.1 Å and has 6 F and 1 O as neighbours. With 2 CO, 1 of the surface's own F has gone to a new site, and that state's energy includes this, on which the methods can differ much. By a learned potential, the surface with 2 CO on its Hf atom is metastable by about 0.3 eV. Its own record lists a doubt.", "r²SCAN+rVV10": 3.17, "HSE06-D3(BJ)": 2.7, "rev-vdW-DF2": 2.33, "RPBE": 0.21, "ωB97M-V": 3.22}, {"member": "amorphous HfO₂ with 6.7 F per nm²", "note": "[Hf with 2 CO] → [vacancy] + HfF₄(CO)₂. It starts from a rebuilt surface, 0.21 eV below the prepared one in r²SCAN+rVV10, in which the Hf atom has 5 F and 1 O as neighbours. An O and an F beside that atom have traded sites. Around the vacancy, 1 of the surface's own O has changed site. That state's energy includes this, on which the methods can differ much. By a learned potential, the surface with 2 CO on its Hf atom is metastable by about 0.8 eV. The whole face can rebuild to a lower form. Its own record lists a doubt.", "r²SCAN+rVV10": 4.04, "HSE06-D3(BJ)": 3.85, "rev-vdW-DF2": 3.24, "RPBE": 1.53, "ωB97M-V": 4.12}, {"member": "amorphous ZrF₄", "note": "[Zr with 2 CO] → [vacancy] + ZrF₄(CO)₂. Its own record lists a doubt.", "r²SCAN+rVV10": 3.19, "HSE06-D3(BJ)": 3.05, "rev-vdW-DF2": 2.54, "ωB97M-V": 3.15}, {"member": "fluorinated bixbyite In₂O₃(111), with 3.4 F per nm²", "note": "One of its states wasn't found as a sound minimum, though it may have one."}, {"member": "fluorinated bixbyite Y₂O₃(111), with 3.1 F per nm²", "note": "One of its states wasn't found as a sound minimum, though it may have one."}, {"member": "fluorinated monoclinic HfO₂(-111), with 18.3 F per nm²", "note": "[Hf with 2 CO] → [vacancy] + HfF₄(CO)₂. It starts from a rebuilt surface, 1.19 eV below the prepared one in r²SCAN+rVV10, in which the Hf atom has already come out onto the surface, 6.3 Å from its site, and has 6 F as neighbours. An O and an F have also traded sites 8 Å from that atom, which gives 0.2 eV of that gain. With 2 CO, 1 of the surface's own O has changed site. That state's energy includes this, on which the methods can differ much. The whole face can rebuild to a lower form. Its own record lists a doubt.", "r²SCAN+rVV10": 2.94, "HSE06-D3(BJ)": 2.66, "rev-vdW-DF2": 2.15, "RPBE": 0.16, "ωB97M-V": 2.97}, {"member": "fluorinated monoclinic ZrO₂(-111), with 18.0 F per nm²", "note": "One of its states wasn't found as a sound minimum, though it may have one."}, {"member": "fluorinated rutile SnO₂(110), with 9.3 F per nm²", "note": "One of its states wasn't found as a sound minimum, though it may have one."}, {"member": "fluorinated wurtzite ZnO(10-10), with 11.9 F per nm²", "note": "[Zn with 2 CO] → [vacancy] + ZnF₂(CO)₂. With 2 CO, 1 of the surface's own O has changed site. That state's energy includes this, on which the methods can differ much. With 2 CO, the Zn atom has moved 4.6 Å from its site, and is already partly removed. Around the vacancy, 1 of the surface's own O has changed site. That state's energy includes this, on which the methods can differ much. By a learned potential, the surface with 2 CO on its Zn atom is metastable by about 0.3 eV. The whole face can rebuild to a lower form.", "r²SCAN+rVV10": 3.22, "HSE06-D3(BJ)": 2.75, "rev-vdW-DF2": 2.4, "RPBE": 0.72, "ωB97M-V": 3.09}, {"member": "fluorinated α-Al₂O₃(0001), with 10.2 F per nm²", "note": "[Al with 2 CO] → [vacancy] + AlF₃(CO)₂. It starts from a rebuilt surface, 0.97 eV below the prepared one in r²SCAN+rVV10, in which the Al atom has moved 5.5 Å and has 3 F and 3 O as neighbours. With 2 CO, 1 of the surface's own F has gone to a new site, and that state's energy includes this, on which the methods can differ much. By a learned potential, the surface with 2 CO on its Al atom is metastable by about 0.2 eV. Its own record lists a doubt.", "r²SCAN+rVV10": 3.95, "HSE06-D3(BJ)": 3.83, "rev-vdW-DF2": 3.48, "RPBE": 2.15, "ωB97M-V": 3.73}, {"member": "fluorinated α-Al₂O₃(0001), with 15.3 F per nm²", "note": "One of its states wasn't found as a sound minimum, though it may have one."}, {"member": "fluorinated β-Ga₂O₃(010), with 11.6 F per nm²", "note": "[Ga with 2 CO] → [vacancy] + GaF₃(CO)₂. By a learned potential, the surface with 2 CO on its Ga atom is metastable by about 1.1 eV. In r²SCAN+rVV10 the vacancy can heal by 1.2 eV. The whole face can rebuild to a lower form.", "r²SCAN+rVV10": 4.62, "HSE06-D3(BJ)": 3.93, "rev-vdW-DF2": 3.57, "RPBE": 1.16, "ωB97M-V": 4.36}, {"member": "α-AlF₃(01-12) at its fivefold site", "note": "[Al with 2 CO] → [vacancy] + AlF₃(CO)₂. In r²SCAN+rVV10 the last CO's uptake costs energy. Only forms that hold it on this Al atom were counted, so that state may be a forced one, whose energy includes the cost of opening the site, or a lower form was missed. The bonds that tie the atom to the surface fall from 5 to 4. By a learned potential, the surface with 2 CO on its Al atom is metastable by about 2.5 eV. In r²SCAN+rVV10 the vacancy can heal by 0.7 eV.", "r²SCAN+rVV10": 3.85, "HSE06-D3(BJ)": 3.12, "rev-vdW-DF2": 2.91, "RPBE": 0.55, "ωB97M-V": 3.51}, {"member": "α-AlF₃(01-12) at its sixfold site", "note": "[Al with 2 CO] → [vacancy] + AlF₃(CO)₂. With 2 CO, 3 of the surface's own F have gone to new sites, and that state's energy includes this, on which the methods can differ much. In r²SCAN+rVV10 the last CO's uptake costs energy. Only forms that hold it on this Al atom were counted, so that state may be a forced one, whose energy includes the cost of opening the site, or a lower form was missed. The bonds that tie the atom to the surface fall from 5 to 4. By a learned potential, the surface with 2 CO on its Al atom is metastable by about 3.2 eV. In r²SCAN+rVV10 the vacancy can heal by 0.8 eV.", "r²SCAN+rVV10": 3.22, "HSE06-D3(BJ)": 2.57, "rev-vdW-DF2": 2.38, "RPBE": 0.19, "ωB97M-V": 2.83}, {"member": "α-AlF₃(01-12) with one added AlF₃ unit", "note": "[Al with 2 CO] → [vacancy] + AlF₃(CO)₂. By a learned potential, the surface with 2 CO on its Al atom is metastable by about 1.6 eV.", "r²SCAN+rVV10": 2.52, "HSE06-D3(BJ)": 2.09, "rev-vdW-DF2": 2.0, "RPBE": 0.59, "ωB97M-V": 2.26}, {"member": "α-AlF₃(11-20)", "note": "[Al with 2 CO] → [vacancy] + AlF₃(CO)₂. By a learned potential, the surface with 2 CO on its Al atom is metastable by about 0.8 eV. In r²SCAN+rVV10 the vacancy can heal by 0.9 eV.", "r²SCAN+rVV10": 3.95, "HSE06-D3(BJ)": 3.41, "rev-vdW-DF2": 3.18, "RPBE": 1.29, "ωB97M-V": 3.65}, {"member": "β-ZrF₄(-111)", "note": "[Zr with 2 CO] → [vacancy] + ZrF₄(CO)₂.", "r²SCAN+rVV10": 2.62, "HSE06-D3(BJ)": 2.24, "rev-vdW-DF2": 1.84, "RPBE": -0.08, "ωB97M-V": 2.58}, {"member": "β-ZrF₄(100)", "note": "[Zr with 2 CO] → [vacancy] + ZrF₄(CO)₂.", "r²SCAN+rVV10": 3.71, "HSE06-D3(BJ)": 3.22, "rev-vdW-DF2": 2.68, "RPBE": 0.01, "ωB97M-V": 3.7}, {"member": "β-ZrF₄(100) with one added ZrF₄ unit", "note": "[Zr with 2 CO] → [vacancy] + ZrF₄(CO)₂. It starts from a rebuilt surface, 0.06 eV below the prepared one in r²SCAN+rVV10, in which the Zr atom has 6 F as neighbours. HSE06-D3(BJ), rev-vdW-DF2 and above all RPBE put the prepared surface below the rebuilt one, which shifts their values wherever only one side is rebuilt. With 2 CO, 1 of the surface's own F has gone to a new site, and that state's energy includes this, on which the methods can differ much.", "r²SCAN+rVV10": 2.37, "HSE06-D3(BJ)": 1.89, "rev-vdW-DF2": 1.54, "RPBE": -0.62, "ωB97M-V": 2.3}]}, {"quantity": "the energy of the whole removal from this site, in eV", "methods_and_checks": ["A model of a step in thermal atomic layer etching. Materials and reagents are varied systematically, so this pair needn't be a known or workable etch. Each value is the energy of its equation's right side less the left, so a large positive one is a very unfavourable step. What isn't in square brackets is a gas. Each gas is the one written molecule, though some would condense or form dimers, as those of Al and Ga do strongly. Plane-wave PAW DFT, with no zero-point terms. Learned potentials proposed the structures, r²SCAN+rVV10 converged them, and any other method is a single point on those. RPBE has no dispersion term, so can put a state that dispersion binds, as it does a large adsorbed molecule, far too high. This sort of step hasn't been checked against measurements on surfaces. With two or more ligands on the atom, one search alone can miss a far lower form. "], "members": [{"member": "BaF₂(111)", "note": "[surface] + 2 CO → [vacancy] + BaF₂(CO)₂.", "r²SCAN+rVV10": 5.47, "HSE06-D3(BJ)": 5.44, "rev-vdW-DF2": 5.05, "RPBE": 4.06, "ωB97M-V": 5.76}, {"member": "CaF₂(111)", "note": "[surface] + 2 CO → [vacancy] + CaF₂(CO)₂.", "r²SCAN+rVV10": 5.78, "HSE06-D3(BJ)": 5.77, "rev-vdW-DF2": 5.22, "RPBE": 4.26, "ωB97M-V": 6.03}, {"member": "CdF₂(111)", "note": "[surface] + 2 CO → [vacancy] + CdF₂(CO)₂.", "r²SCAN+rVV10": 4.27, "HSE06-D3(BJ)": 3.82, "rev-vdW-DF2": 3.43, "RPBE": 2.3, "ωB97M-V": 4.34}, {"member": "GaF₃(01-12) at its fivefold site", "note": "[surface] + 2 CO → [vacancy] + GaF₃(CO)₂. In r²SCAN+rVV10 the vacancy can heal by 1.1 eV.", "r²SCAN+rVV10": 3.75, "HSE06-D3(BJ)": 3.35, "rev-vdW-DF2": 2.94, "RPBE": 1.8, "ωB97M-V": 3.71}, {"member": "HfF₄(100)", "note": "[surface] + 2 CO → [vacancy] + HfF₄(CO)₂.", "r²SCAN+rVV10": 2.99, "HSE06-D3(BJ)": 2.68, "rev-vdW-DF2": 2.19, "RPBE": 0.65, "ωB97M-V": 3.12}, {"member": "HfF₄(100) with one added HfF₄ unit", "note": "[surface] + 2 CO → [vacancy] + HfF₄(CO)₂. It starts from a rebuilt surface, 0.09 eV below the prepared one in r²SCAN+rVV10, in which the Hf atom has 6 F as neighbours. HSE06-D3(BJ), rev-vdW-DF2 and above all RPBE put the prepared surface below the rebuilt one, which shifts their values wherever only one side is rebuilt.", "r²SCAN+rVV10": 1.55, "ωB97M-V": 1.71}, {"member": "InF₃(01-12)", "note": "[surface] + 2 CO → [vacancy] + InF₃(CO)₂.", "r²SCAN+rVV10": 3.84, "HSE06-D3(BJ)": 3.5, "rev-vdW-DF2": 3.03, "RPBE": 1.96, "ωB97M-V": 3.78}, {"member": "LaF₃(0001)", "note": "[surface] + 2 CO → [vacancy] + LaF₃(CO)₂.", "r²SCAN+rVV10": 5.66, "HSE06-D3(BJ)": 5.25, "rev-vdW-DF2": 4.72, "RPBE": 2.67, "ωB97M-V": 5.88}, {"member": "LiF(100)", "note": "[surface] + 2 CO → [vacancy] + LiF(CO)₂.", "r²SCAN+rVV10": 3.42, "HSE06-D3(BJ)": 3.56, "rev-vdW-DF2": 3.09, "RPBE": 2.69, "ωB97M-V": 3.53}, {"member": "MgF₂(110)", "note": "[surface] + 2 CO → [vacancy] + MgF₂(CO)₂. In r²SCAN+rVV10 the vacancy can heal by 1.0 eV.", "r²SCAN+rVV10": 5.29, "HSE06-D3(BJ)": 5.1, "rev-vdW-DF2": 4.64, "RPBE": 3.77, "ωB97M-V": 5.18}, {"member": "ScF₃(100) at its fivefold site", "note": "[surface] + 2 CO → [vacancy] + ScF₃(CO)₂. In r²SCAN+rVV10 the vacancy can heal by 0.5 eV. Its own record lists a doubt.", "r²SCAN+rVV10": 3.91, "HSE06-D3(BJ)": 4.48, "rev-vdW-DF2": 3.75, "RPBE": 3.83, "ωB97M-V": 4.07}, {"member": "ScF₃(100) at its sixfold site", "note": "[surface] + 2 CO → [vacancy] + ScF₃(CO)₂. Its own record lists a doubt.", "r²SCAN+rVV10": 3.44, "HSE06-D3(BJ)": 4.03, "rev-vdW-DF2": 3.31, "RPBE": 3.46, "ωB97M-V": 3.57}, {"member": "SnF₄(001)", "note": "[surface] + 2 CO → [vacancy] + SnF₄(CO)₂.", "r²SCAN+rVV10": 3.94, "HSE06-D3(BJ)": 3.56, "rev-vdW-DF2": 2.84, "RPBE": 1.38, "ωB97M-V": 3.83}, {"member": "SrF₂(111)", "note": "[surface] + 2 CO → [vacancy] + SrF₂(CO)₂.", "r²SCAN+rVV10": 6.1, "HSE06-D3(BJ)": 6.06, "rev-vdW-DF2": 5.6, "RPBE": 4.65, "ωB97M-V": 6.33}, {"member": "YF₃(010)", "note": "[surface] + 2 CO → [vacancy] + YF₃(CO)₂.", "r²SCAN+rVV10": 5.55, "HSE06-D3(BJ)": 5.01, "rev-vdW-DF2": 4.64, "RPBE": 2.81, "ωB97M-V": 5.73}, {"member": "ZnF₂(110)", "note": "[surface] + 2 CO → [vacancy] + ZnF₂(CO)₂. In r²SCAN+rVV10 the vacancy can heal by 0.7 eV.", "r²SCAN+rVV10": 3.44, "HSE06-D3(BJ)": 3.16, "rev-vdW-DF2": 2.71, "RPBE": 1.7, "ωB97M-V": 3.49}, {"member": "amorphous AlF₃", "note": "[surface] + 2 CO → [vacancy] + AlF₃(CO)₂. Its own record lists a doubt.", "r²SCAN+rVV10": 3.22, "HSE06-D3(BJ)": 2.86, "rev-vdW-DF2": 2.7, "RPBE": 1.72, "ωB97M-V": 3.23}, {"member": "amorphous AlOF", "note": "[surface] + 2 CO → [vacancy] + AlF₃(CO)₂. It starts from a rebuilt surface, 0.21 eV below the prepared one in r²SCAN+rVV10, in which the Al atom has 4 F and 2 O as neighbours. An O and an F have also traded sites about 5 Å from that atom, which gives 0.05 eV of that gain. Around the vacancy, 1 of the surface's own O has changed site. That state's energy includes this, on which the methods can differ much. In r²SCAN+rVV10 the vacancy can heal by 0.8 eV. Its own record lists a doubt.", "r²SCAN+rVV10": 4.4, "HSE06-D3(BJ)": 4.17, "rev-vdW-DF2": 3.6, "RPBE": 2.08, "ωB97M-V": 4.44}, {"member": "amorphous Al₂O₃ with 7.2 F per nm²", "note": "[surface] + 2 CO → [vacancy] + AlF₃(CO)₂. The whole face can rebuild to a lower form. Its own record lists a doubt.", "r²SCAN+rVV10": 2.15, "HSE06-D3(BJ)": 2.14, "rev-vdW-DF2": 1.78, "RPBE": 1.04, "ωB97M-V": 2.19}, {"member": "amorphous HfF₄", "note": "[surface] + 2 CO → [vacancy] + HfF₄(CO)₂. Its own record lists a doubt.", "r²SCAN+rVV10": 2.34, "HSE06-D3(BJ)": 2.18, "rev-vdW-DF2": 1.73, "ωB97M-V": 2.49}, {"member": "amorphous HfOF₂", "note": "[surface] + 2 CO → [vacancy] + HfF₄(CO)₂. It starts from a rebuilt surface, 0.24 eV below the prepared one in r²SCAN+rVV10, in which the Hf atom has moved 2.1 Å and has 6 F and 1 O as neighbours. Its own record lists a doubt.", "r²SCAN+rVV10": 2.53, "HSE06-D3(BJ)": 2.1, "rev-vdW-DF2": 1.75, "RPBE": 0.07, "ωB97M-V": 2.72}, {"member": "amorphous HfO₂ with 6.7 F per nm²", "note": "[surface] + 2 CO → [vacancy] + HfF₄(CO)₂. It starts from a rebuilt surface, 0.21 eV below the prepared one in r²SCAN+rVV10, in which the Hf atom has 5 F and 1 O as neighbours. An O and an F beside that atom have traded sites. Around the vacancy, 1 of the surface's own O has changed site. That state's energy includes this, on which the methods can differ much. The whole face can rebuild to a lower form. Its own record lists a doubt.", "r²SCAN+rVV10": 3.87, "HSE06-D3(BJ)": 3.72, "rev-vdW-DF2": 3.13, "RPBE": 1.82, "ωB97M-V": 4.1}, {"member": "amorphous ZrF₄", "note": "[surface] + 2 CO → [vacancy] + ZrF₄(CO)₂. Its own record lists a doubt.", "r²SCAN+rVV10": 2.35, "HSE06-D3(BJ)": 2.21, "rev-vdW-DF2": 1.91, "ωB97M-V": 2.43}, {"member": "fluorinated bixbyite In₂O₃(111), with 3.4 F per nm²", "note": "[surface] + 2 CO → [vacancy] + InF₃(CO)₂.", "r²SCAN+rVV10": 5.63, "HSE06-D3(BJ)": 5.26, "rev-vdW-DF2": 4.73, "RPBE": 3.35, "ωB97M-V": 5.79}, {"member": "fluorinated bixbyite Y₂O₃(111), with 3.1 F per nm²", "note": "[surface] + 2 CO → [vacancy] + YF₃(CO)₂.", "r²SCAN+rVV10": 7.55, "HSE06-D3(BJ)": 7.35, "rev-vdW-DF2": 6.71, "RPBE": 5.13, "ωB97M-V": 7.91}, {"member": "fluorinated monoclinic HfO₂(-111), with 18.3 F per nm²", "note": "[surface] + 2 CO → [vacancy] + HfF₄(CO)₂. It starts from a rebuilt surface, 1.19 eV below the prepared one in r²SCAN+rVV10, in which the Hf atom has already come out onto the surface, 6.3 Å from its site, and has 6 F as neighbours. An O and an F have also traded sites 8 Å from that atom, which gives 0.2 eV of that gain. The whole face can rebuild to a lower form. Its own record lists a doubt.", "r²SCAN+rVV10": 2.12, "HSE06-D3(BJ)": 2.04, "rev-vdW-DF2": 1.69, "RPBE": 0.87, "ωB97M-V": 2.3}, {"member": "fluorinated monoclinic ZrO₂(-111), with 18.0 F per nm²", "note": "[surface] + 2 CO → [vacancy] + ZrF₄(CO)₂. It starts from a rebuilt surface, 0.85 eV below the prepared one in r²SCAN+rVV10, in which the Zr atom has already come out onto the surface, 6.4 Å from its site, and has 6 F as neighbours. An O and an F have also traded sites 8 Å from that atom, which gives 0.2 eV of that gain. The whole face can rebuild to a lower form. Its own record lists a doubt.", "r²SCAN+rVV10": 2.04, "HSE06-D3(BJ)": 1.94, "rev-vdW-DF2": 1.61, "RPBE": 0.75, "ωB97M-V": 2.16}, {"member": "fluorinated rutile SnO₂(110), with 9.3 F per nm²", "note": "[surface] + 2 CO → [vacancy] + SnF₄(CO)₂. Its own record lists a doubt.", "r²SCAN+rVV10": 5.33, "HSE06-D3(BJ)": 5.25, "rev-vdW-DF2": 4.25, "RPBE": 2.58, "ωB97M-V": 5.52}, {"member": "fluorinated wurtzite ZnO(10-10), with 11.9 F per nm²", "note": "[surface] + 2 CO → [vacancy] + ZnF₂(CO)₂. Around the vacancy, 1 of the surface's own O has changed site. That state's energy includes this, on which the methods can differ much. The whole face can rebuild to a lower form.", "r²SCAN+rVV10": 2.18, "HSE06-D3(BJ)": 2.16, "rev-vdW-DF2": 1.83, "RPBE": 1.28, "ωB97M-V": 2.32}, {"member": "fluorinated α-Al₂O₃(0001), with 10.2 F per nm²", "note": "[surface] + 2 CO → [vacancy] + AlF₃(CO)₂. It starts from a rebuilt surface, 0.97 eV below the prepared one in r²SCAN+rVV10, in which the Al atom has moved 5.5 Å and has 3 F and 3 O as neighbours. Its own record lists a doubt.", "r²SCAN+rVV10": 3.29, "HSE06-D3(BJ)": 3.22, "rev-vdW-DF2": 2.9, "RPBE": 2.15, "ωB97M-V": 3.33}, {"member": "fluorinated α-Al₂O₃(0001), with 15.3 F per nm²", "note": "[surface] + 2 CO → [vacancy] + AlF₃(CO)₂. Its own record lists a doubt.", "r²SCAN+rVV10": 3.69, "HSE06-D3(BJ)": 3.53, "rev-vdW-DF2": 3.02, "RPBE": 1.74, "ωB97M-V": 3.7}, {"member": "fluorinated β-Ga₂O₃(010), with 11.6 F per nm²", "note": "[surface] + 2 CO → [vacancy] + GaF₃(CO)₂. In r²SCAN+rVV10 the vacancy can heal by 1.2 eV. The whole face can rebuild to a lower form.", "r²SCAN+rVV10": 3.96, "HSE06-D3(BJ)": 3.47, "rev-vdW-DF2": 3.19, "RPBE": 1.72, "ωB97M-V": 4.07}, {"member": "α-AlF₃(01-12) at its fivefold site", "note": "[surface] + 2 CO → [vacancy] + AlF₃(CO)₂. In r²SCAN+rVV10 the vacancy can heal by 0.7 eV.", "r²SCAN+rVV10": 4.52, "HSE06-D3(BJ)": 4.16, "rev-vdW-DF2": 3.77, "RPBE": 2.53, "ωB97M-V": 4.49}, {"member": "α-AlF₃(01-12) at its sixfold site", "note": "[surface] + 2 CO → [vacancy] + AlF₃(CO)₂. In r²SCAN+rVV10 the vacancy can heal by 0.8 eV.", "r²SCAN+rVV10": 4.59, "HSE06-D3(BJ)": 4.23, "rev-vdW-DF2": 3.83, "RPBE": 2.61, "ωB97M-V": 4.55}, {"member": "α-AlF₃(01-12) with one added AlF₃ unit", "note": "[surface] + 2 CO → [vacancy] + AlF₃(CO)₂.", "r²SCAN+rVV10": 2.34, "HSE06-D3(BJ)": 2.12, "rev-vdW-DF2": 1.87, "RPBE": 1.1, "ωB97M-V": 2.35}, {"member": "α-AlF₃(11-20)", "note": "[surface] + 2 CO → [vacancy] + AlF₃(CO)₂. In r²SCAN+rVV10 the vacancy can heal by 0.9 eV.", "r²SCAN+rVV10": 3.11, "HSE06-D3(BJ)": 2.84, "rev-vdW-DF2": 2.54, "RPBE": 1.52, "ωB97M-V": 3.09}, {"member": "β-ZrF₄(-111)", "note": "[surface] + 2 CO → [vacancy] + ZrF₄(CO)₂.", "r²SCAN+rVV10": 2.12, "HSE06-D3(BJ)": 1.89, "rev-vdW-DF2": 1.54, "RPBE": 0.39, "ωB97M-V": 2.2}, {"member": "β-ZrF₄(100)", "note": "[surface] + 2 CO → [vacancy] + ZrF₄(CO)₂.", "r²SCAN+rVV10": 2.83, "HSE06-D3(BJ)": 2.57, "rev-vdW-DF2": 2.08, "RPBE": 0.51, "ωB97M-V": 2.95}, {"member": "β-ZrF₄(100) with one added ZrF₄ unit", "note": "[surface] + 2 CO → [vacancy] + ZrF₄(CO)₂. It starts from a rebuilt surface, 0.06 eV below the prepared one in r²SCAN+rVV10, in which the Zr atom has 6 F as neighbours. HSE06-D3(BJ), rev-vdW-DF2 and above all RPBE put the prepared surface below the rebuilt one, which shifts their values wherever only one side is rebuilt.", "r²SCAN+rVV10": 1.48, "ωB97M-V": 1.58}]}, {"quantity": "the energy of the whole removal from the bulk crystal, in eV", "methods_and_checks": ["A model of a step in thermal atomic layer etching. Materials and reagents are varied systematically, so this pair needn't be a known or workable etch. Each value is the energy of its equation's right side less the left, so a large positive one is a very unfavourable step. What isn't in square brackets is a gas. Each gas is the one written molecule, though some would condense or form dimers, as those of Al and Ga do strongly. Plane-wave PAW DFT, with no zero-point terms. Learned potentials proposed the structures, r²SCAN+rVV10 converged them, and any other method is a single point on those. RPBE has no dispersion term, so can put a state that dispersion binds, as it does a large adsorbed molecule, far too high. This sort of step hasn't been checked against measurements on surfaces. With two or more ligands on the atom, one search alone can miss a far lower form. "], "members": [{"member": "BaF₂(111)", "note": "[Ba's share of the crystal] + 2 CO → BaF₂(CO)₂. It doesn't depend on the face.", "r²SCAN+rVV10": 3.53, "HSE06-D3(BJ)": 3.59, "rev-vdW-DF2": 3.23, "RPBE": 2.55, "ωB97M-V": 3.72}, {"member": "CaF₂(111)", "note": "[Ca's share of the crystal] + 2 CO → CaF₂(CO)₂. It doesn't depend on the face.", "r²SCAN+rVV10": 3.84, "HSE06-D3(BJ)": 3.89, "rev-vdW-DF2": 3.43, "RPBE": 2.71, "ωB97M-V": 3.97}, {"member": "CdF₂(111)", "note": "[Cd's share of the crystal] + 2 CO → CdF₂(CO)₂. It doesn't depend on the face.", "r²SCAN+rVV10": 2.79, "HSE06-D3(BJ)": 2.55, "rev-vdW-DF2": 2.18, "RPBE": 1.39, "ωB97M-V": 2.82}, {"member": "GaF₃(01-12) at its fivefold site", "note": "[Ga's share of the crystal] + 2 CO → GaF₃(CO)₂. It doesn't depend on the face.", "r²SCAN+rVV10": 1.92, "HSE06-D3(BJ)": 1.65, "rev-vdW-DF2": 1.43, "RPBE": 0.65, "ωB97M-V": 1.92}, {"member": "HfF₄(100)", "note": "[Hf's share of the crystal] + 2 CO → HfF₄(CO)₂. It doesn't depend on the face.", "r²SCAN+rVV10": 2.07, "HSE06-D3(BJ)": 1.83, "rev-vdW-DF2": 1.48, "RPBE": 0.33, "ωB97M-V": 2.21}, {"member": "HfF₄(100) with one added HfF₄ unit", "note": "[Hf's share of the crystal] + 2 CO → HfF₄(CO)₂. It doesn't depend on the face.", "r²SCAN+rVV10": 2.07, "HSE06-D3(BJ)": 1.83, "rev-vdW-DF2": 1.48, "RPBE": 0.33, "ωB97M-V": 2.21}, {"member": "InF₃(01-12)", "note": "[In's share of the crystal] + 2 CO → InF₃(CO)₂. It doesn't depend on the face.", "r²SCAN+rVV10": 2.65, "HSE06-D3(BJ)": 2.42, "rev-vdW-DF2": 2.12, "RPBE": 1.42, "ωB97M-V": 2.62}, {"member": "LaF₃(0001)", "note": "[La's share of the crystal] + 2 CO → LaF₃(CO)₂. It doesn't depend on the face.", "r²SCAN+rVV10": 3.92, "HSE06-D3(BJ)": 3.79, "rev-vdW-DF2": 3.33, "RPBE": 2.01, "ωB97M-V": 4.12}, {"member": "LiF(100)", "note": "[Li's share of the crystal] + 2 CO → LiF(CO)₂. It doesn't depend on the face.", "r²SCAN+rVV10": 2.26, "HSE06-D3(BJ)": 2.46, "rev-vdW-DF2": 2.03, "RPBE": 1.78, "ωB97M-V": 2.39}, {"member": "MgF₂(110)", "note": "[Mg's share of the crystal] + 2 CO → MgF₂(CO)₂. It doesn't depend on the face.", "r²SCAN+rVV10": 3.46, "HSE06-D3(BJ)": 3.39, "rev-vdW-DF2": 3.03, "RPBE": 2.44, "ωB97M-V": 3.41}, {"member": "ScF₃(100) at its fivefold site", "note": "[Sc's share of the crystal] + 2 CO → ScF₃(CO)₂. It doesn't depend on the face. Its own record lists a doubt.", "r²SCAN+rVV10": 2.63, "HSE06-D3(BJ)": 2.65, "rev-vdW-DF2": 2.24, "RPBE": 1.74, "ωB97M-V": 2.77}, {"member": "ScF₃(100) at its sixfold site", "note": "[Sc's share of the crystal] + 2 CO → ScF₃(CO)₂. It doesn't depend on the face. Its own record lists a doubt.", "r²SCAN+rVV10": 2.63, "HSE06-D3(BJ)": 2.65, "rev-vdW-DF2": 2.24, "RPBE": 1.74, "ωB97M-V": 2.77}, {"member": "SnF₄(001)", "note": "[Sn's share of the crystal] + 2 CO → SnF₄(CO)₂. It doesn't depend on the face.", "r²SCAN+rVV10": 1.5, "HSE06-D3(BJ)": 1.26, "rev-vdW-DF2": 1.03, "RPBE": 0.2, "ωB97M-V": 1.5}, {"member": "SrF₂(111)", "note": "[Sr's share of the crystal] + 2 CO → SrF₂(CO)₂. It doesn't depend on the face.", "r²SCAN+rVV10": 3.94, "HSE06-D3(BJ)": 3.99, "rev-vdW-DF2": 3.58, "RPBE": 2.89, "ωB97M-V": 4.09}, {"member": "YF₃(010)", "note": "[Y's share of the crystal] + 2 CO → YF₃(CO)₂. It doesn't depend on the face.", "r²SCAN+rVV10": 3.8, "HSE06-D3(BJ)": 3.54, "rev-vdW-DF2": 3.16, "RPBE": 1.91, "ωB97M-V": 3.89}, {"member": "ZnF₂(110)", "note": "[Zn's share of the crystal] + 2 CO → ZnF₂(CO)₂. It doesn't depend on the face.", "r²SCAN+rVV10": 2.27, "HSE06-D3(BJ)": 2.15, "rev-vdW-DF2": 1.79, "RPBE": 1.15, "ωB97M-V": 2.37}, {"member": "α-AlF₃(01-12) at its fivefold site", "note": "[Al's share of the crystal] + 2 CO → AlF₃(CO)₂. It doesn't depend on the face.", "r²SCAN+rVV10": 2.26, "HSE06-D3(BJ)": 2.07, "rev-vdW-DF2": 1.85, "RPBE": 1.1, "ωB97M-V": 2.28}, {"member": "α-AlF₃(01-12) at its sixfold site", "note": "[Al's share of the crystal] + 2 CO → AlF₃(CO)₂. It doesn't depend on the face.", "r²SCAN+rVV10": 2.26, "HSE06-D3(BJ)": 2.07, "rev-vdW-DF2": 1.85, "RPBE": 1.1, "ωB97M-V": 2.28}, {"member": "α-AlF₃(01-12) with one added AlF₃ unit", "note": "[Al's share of the crystal] + 2 CO → AlF₃(CO)₂. It doesn't depend on the face.", "r²SCAN+rVV10": 2.26, "HSE06-D3(BJ)": 2.07, "rev-vdW-DF2": 1.85, "RPBE": 1.1, "ωB97M-V": 2.28}, {"member": "α-AlF₃(11-20)", "note": "[Al's share of the crystal] + 2 CO → AlF₃(CO)₂. It doesn't depend on the face.", "r²SCAN+rVV10": 2.26, "HSE06-D3(BJ)": 2.07, "rev-vdW-DF2": 1.85, "RPBE": 1.1, "ωB97M-V": 2.28}, {"member": "β-ZrF₄(-111)", "note": "[Zr's share of the crystal] + 2 CO → ZrF₄(CO)₂. It doesn't depend on the face.", "r²SCAN+rVV10": 1.97, "HSE06-D3(BJ)": 1.76, "rev-vdW-DF2": 1.41, "RPBE": 0.24, "ωB97M-V": 2.08}, {"member": "β-ZrF₄(100)", "note": "[Zr's share of the crystal] + 2 CO → ZrF₄(CO)₂. It doesn't depend on the face.", "r²SCAN+rVV10": 1.97, "HSE06-D3(BJ)": 1.76, "rev-vdW-DF2": 1.41, "RPBE": 0.24, "ωB97M-V": 2.08}, {"member": "β-ZrF₄(100) with one added ZrF₄ unit", "note": "[Zr's share of the crystal] + 2 CO → ZrF₄(CO)₂. It doesn't depend on the face.", "r²SCAN+rVV10": 1.97, "HSE06-D3(BJ)": 1.76, "rev-vdW-DF2": 1.41, "RPBE": 0.24, "ωB97M-V": 2.08}], "agreement": {"margin": 0.03, "all methods but RPBE": {"on_each_member's_sign": {"agree": 23, "disagree": 0}, "on_each_pair's_order": {"agree": 222, "disagree": 9, "too_close_to_tell": 22}}, "all methods": {"on_each_member's_sign": {"agree": 23, "disagree": 0}, "on_each_pair's_order": {"agree": 213, "disagree": 20, "too_close_to_tell": 20}}, "HSE06-D3(BJ) against r²SCAN+rVV10": {"on_each_member's_sign": {"agree": 23, "disagree": 0}, "on_each_pair's_order": {"agree": 225, "disagree": 5, "too_close_to_tell": 23}, "mean_difference": -0.132, "mean_absolute_difference_as_percent_of_the_mean_size": 6.4, "mean_absolute_difference_in_changes_between_members_as_percent_of_their_mean_size": 17.3}, "rev-vdW-DF2 against r²SCAN+rVV10": {"on_each_member's_sign": {"agree": 23, "disagree": 0}, "on_each_pair's_order": {"agree": 223, "disagree": 4, "too_close_to_tell": 26}, "mean_difference": -0.47, "mean_absolute_difference_as_percent_of_the_mean_size": 18.0, "mean_absolute_difference_in_changes_between_members_as_percent_of_their_mean_size": 14.8}, "ωB97M-V against r²SCAN+rVV10": {"on_each_member's_sign": {"agree": 23, "disagree": 0}, "on_each_pair's_order": {"agree": 230, "disagree": 0, "too_close_to_tell": 23}, "mean_difference": 0.083, "mean_absolute_difference_as_percent_of_the_mean_size": 3.4, "mean_absolute_difference_in_changes_between_members_as_percent_of_their_mean_size": 9.9}, "RPBE against r²SCAN+rVV10": {"on_each_member's_sign": {"agree": 23, "disagree": 0}, "on_each_pair's_order": {"agree": 213, "disagree": 16, "too_close_to_tell": 24}, "mean_difference": -1.3, "mean_absolute_difference_as_percent_of_the_mean_size": 49.6, "mean_absolute_difference_in_changes_between_members_as_percent_of_their_mean_size": 51.0}}}]}